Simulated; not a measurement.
{"series": "Pairs of a vacancy of Hf with a defect on a site of Hf in polar Hf0.5Zr0.5O2 with its cations ordered, at the charge -3", "what_changes": "the partner", "about": "These values are gathered from the members' own records, and the series may have further members that aren't given here. A pair of members is compared in the methods that have both. The methods disagree on it if two put it in opposite orders, each by more than any stated margin, and it's otherwise too close to tell if one is within that margin. Signs are counted likewise. A percentage is null where the mean size is within the margin. Agreement between methods doesn't show that they're right.", "quantities": [{"quantity": "the relaxation volume with the Fermi level tied to the valence band's edge, in Å³", "methods_and_checks": ["Plane-wave PAW DFT, from supercells' stresses, with each method on its own lattice. Against measurements, and as a share of their mean size, HSE06 missed the volumes of 12 dopants in Si, Ge, GaAs and diamond by 20% on average, the pressure shifts of 16 levels in Si, Ge, GaAs and InP by 19%, and the traceless dipoles of 6 defects in Si and diamond by 26%, with every clear sign right. Most of those levels' shifts are largely the band's own. No other host was checked, and so no oxide or nitride."], "members": [{"member": "Ta on a site of Hf", "HSE06": 4.7, "DD-r²SCAN": 4.6, "r²SCAN": 4.6}, {"member": "W on a site of Hf", "note": "The stress and the energies under pressure disagree on this volume.", "HSE06": 5.7, "DD-r²SCAN": 5.7, "r²SCAN": 5.8}], "agreement": {"margin": 0.7, "all methods": {"on_each_member's_sign": {"agree": 2, "disagree": 0}, "on_each_pair's_order": {"agree": 1, "disagree": 0}}, "DD-r²SCAN against HSE06": {"on_each_member's_sign": {"agree": 2, "disagree": 0}, "on_each_pair's_order": {"agree": 1, "disagree": 0}, "mean_difference": -0.05, "mean_absolute_difference_as_percent_of_the_mean_size": 1.0, "mean_absolute_difference_in_changes_between_members_as_percent_of_their_mean_size": 10.0}, "r²SCAN against HSE06": {"on_each_member's_sign": {"agree": 2, "disagree": 0}, "on_each_pair's_order": {"agree": 1, "disagree": 0}, "mean_difference": 0.0, "mean_absolute_difference_as_percent_of_the_mean_size": 1.9, "mean_absolute_difference_in_changes_between_members_as_percent_of_their_mean_size": 20.0}}}]}